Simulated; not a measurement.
{"formula": "GaAl4P5", "space_group": "Imm2", "property": "effective masses", "method": {"name": "r²SCAN without spin–orbit coupling or phonons, as the bare bands' conductivity masses, averaged over each edge's carriers at 300 K", "program": "The DFT code and BoltzTraP2 26.3.1", "known_error": "In our tests against HSE06 with spin–orbit coupling, r²SCAN's mean masses were 8% off for the electrons of 12 semiconductors and 13% off for the holes of nine, which were mostly too light."}, "notes": ["A carrier's mass is the harmonic mean over directions.", "The distance to the next band is the least at one k-point, among the states within 0.1 eV of the edge.", "Coordinates of k are in the reciprocal axes of the conventional cell.", "The remaining notes are on the crystal's structure and ground state.", "The gap in r²SCAN is typically 20 to 30% too narrow, by our tests."], "values": {"electron_mass_mₑ": 0.35, "electron_masses_by_direction_mₑ": {"along b": 0.35, "along a": 0.35, "along c": 0.35}, "electron_density_of_states_mass_mₑ": 0.8, "effective_density_of_conduction_states_at_300_K_per_cm3": 1.8e+19, "conduction_bottom_at": "zone-boundary point k = (0, 1, 0)", "distance_to_the_next_conduction_band_eV": 0.19, "hole_mass_mₑ": 0.57, "hole_masses_by_direction_mₑ": {"along a": 0.46, "along c": 0.59, "along b": 0.7}, "hole_density_of_states_mass_mₑ": 1.9, "effective_density_of_valence_states_at_300_K_per_cm3": 6.7e+19, "valence_top_at": "Γ", "distance_to_the_next_valence_band_eV": 0.0}, "structure": {"cell": {"a": 3.872, "b": 19.351, "c": 5.47}, "sites": [["Ga", "2a", 0, 0, 0], ["Al", "4d", 0, 0.1998, 0.0001], ["Al", "4d", 0, 0.4002, 0], ["P", "2b", 0, 0.5, 0.7496], ["P", "4d", 0, 0.0998, 0.7497], ["P", "4d", 0, 0.3, 0.7501]], "relaxed_in": "r²SCAN", "starting_structure": "a guess, made by putting other elements into another crystal's structure, and relaxing or resizing it with learned potentials"}, "ground_state": {"method": "r²SCAN", "program": "dft", "energy_above_hull_meV_per_atom": 2, "magnetic_order": "none"}, "run_times": {"this_property": ["r²SCAN single point with band energies (10 atoms, 48 k-points, bands at 59 k-points): 7 s on 4 vCPUs (AMD EPYC).", "r²SCAN single point with band energies, 5 runs (10 atoms, 48 k-points): from 9 s (bands at 320 k-points) to 25 s (bands at 260 k-points) on 16 vCPUs, summing to 81 s.", "BoltzTraP2, band interpolation and Boltzmann transport (10 atoms, 6 bands, 794 irreducible k-points): 50 s on 4 vCPUs (AMD EPYC).", "Together these used 25 vCPU-minutes."]}}